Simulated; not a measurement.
{"material": "Fm-3m DyH₂(111) on Pa-3 ZnSe₂(100)", "family": "metals on semiconductors and insulators", "design": {"substrate": "ZnSe2", "film": "DyH2", "fit": 1}, "method": "One abrupt interface between two stoichiometric slabs in vacuum, at 0 K, with the film strained to the substrate. Indices are on the axes of each space group's standard setting. Each crystal was relaxed beforehand in r²SCAN+rVV10 in VASP. The learned potential PET-MAD ranked its faces and endings, and with D3 chose the arrangement, and but for magnetic metals and some other magnets set the film's thinning and inner displacements and each slab's far face, which DFT holds as they are. r²SCAN+rVV10 in our DFT code (PAW, 480 eV, dipole correction) relaxed up to 6 Å on each side of the interface, and the same atoms of each slab alone, for up to three pairs of endings. The values are those of the pair with the highest work of separation less the cost of its two cuts, which is the potential's less what the bare slabs gain in DFT. Band edges are those of the unstrained bulk crystals in HSE06, plus any spin–orbit shift from r²SCAN in VASP, lined up by the atoms' potentials in each slab's middle, and followed to the interface along any field there.", "check_against_measurements": {"summary": "The barriers were compared with published measurements on 249 pairs, whatever face was measured and with a pair's two barriers related by its measured gap, and were 0.45 eV off for electrons and 0.53 for holes (root mean square), with the largest misses on wide gaps. Their differences between two substrates under one metal beat predicting none, though for electrons only narrowly without the gaps of over 5 eV, but those between two metals on one substrate didn't: they were 0.44 eV off against 0.38, though 70% of those measured at 0.2 eV or more had the right sign. The works were compared with those of 62 pairs, mostly from liquid drops on ceramics or glass and then raised by 28% (the median by which the solid metals' calculated surface energies exceed their liquids' measured surface tensions), and were 0.76 J/m² too high on average, most of all on nitrides, SiC and diamond, and their differences were worse than predicting none (1.04 against 0.54 J/m²). The dipole is unchecked. Where two metals' barriers were calculated to differ by 0.65 eV or more, the measured difference was typically a third of that, so a ranking of metals is the calculation's, and may not hold in real contacts. The 25 electron barriers that were calculated at 0.6 eV or less, with 1.5 eV or more for holes, were 0.5 eV too low on average. About a fifth of the library was added after this comparison: most of its magnets, ordered alloys and semimetals, every crystal of over 24 atoms, and those with Pr, Nd or a noble gas. Eleven electron barriers with those metals, seven of them Cr's, were then 0.77 eV off, or 0.43 without Cr on BN, which was 2.2 eV too low. Three more were stopped unfinished.", "properties": {"electron barrier": {"bar": "missed, with an error in a change of substrate of 0.63 eV, against a bar of 0.40 and 1.31 for predicting no change", "least_change_taken_as_resolved": "0.65 eV"}, "hole barrier": {"bar": "missed, with an error in a change of substrate of 0.80 eV, against a bar of 0.40 and 1.71 for predicting no change", "least_change_taken_as_resolved": "0.8 eV"}}, "failed": {"a barrier's change between two metals on one substrate": "an error of 0.44 eV, against a bar of 0.40 and 0.38 for predicting no change", "work of separation": "an error in a change of 1.04 J/m², against a bar of 0.45 and 0.54 for predicting no change"}}, "known_limit": "Against measurements of liquid metals on crystals with a gap, this method's works of separation did worse than predicting no change. They are those of ideal, clean faces, and can be many times the measured ones, above all on diamond, SiC and nitrides. Where our DFT code holds a lanthanide's 4f shell in the core, it uses pslibrary's PAW files with an added f projector. That projector was set by agreement with VASP, so a repeat in VASP isn't wholly independent.", "warnings": ["The 4f electrons of Dy are held in the core, as for a trivalent atom, by pslibrary's PAW files with an added f projector that was set by agreement with VASP.", "Nothing tests how far the two crystals would react in time, or whether this interface could be grown. Other faces, endings or oxygen contents can give very different values."], "caution": "Some of these results are doubtful; see the notes after them.", "substrate": {"formula": "ZnSe2", "space_group": "Pa-3", "lattice_lengths_A": [6.28, 6.28, 6.28], "face": "(100)", "cells_in_the_ending": 1, "outer_planes_before_relaxing": "Se₂, Zn₂ at 0.7 Å, Se₂ at 1.4 Å", "on_the_relaxed_bare_face": "each element's outermost atom lies at a depth of 0.0 Å for Se and 1.0 Å for Zn", "hse06_gap_eV": 1.65, "r2scan_rvv10_gap_without_spin_orbit_coupling_eV": 1.12, "spin_orbit_coupling_included": true, "bare_ionisation_energy_eV": 5.35, "bare_electron_affinity_eV": 3.7}, "film": {"formula": "DyH2", "space_group": "Fm-3m", "lattice_lengths_A": [5.168, 5.168, 5.168], "face": "(111)", "cells_in_the_ending": 1, "outer_planes_before_relaxing": "H, Dy at 0.7 Å, H at 1.5 Å, H at 3.0 Å", "on_the_relaxed_bare_face": "each element's outermost atom lies at a depth of 0.0 Å for H and 0.9 Å for Dy", "note": "The lattice lengths are the unstrained crystal's, and the bare levels the strained film's.", "bare_work_function_eV": 2.93}, "fit": "10 cells of DyH₂(111) on 3 of ZnSe₂(100), with [1-21] along [010], in 118.3 Å² and 264 atoms; the film is strained by +3.1% and −0.8% in the plane and −0.2% along its normal", "values": {"electron_barrier_eV": 0.7, "hole_barrier_eV": 0.96, "work_of_separation_J_per_m2": 2.7, "shortest_distance_across_A": 2.68, "interface_dipole_eV": -1.47}, "standard_errors": {}, "definitions": {"electron_barrier_eV": "The substrate's conduction edge less the Fermi level.", "hole_barrier_eV": "The Fermi level less the substrate's valence edge.", "work_of_separation_J_per_m2": "The energy to part the interface into two relaxed slabs, with the film still strained.", "shortest_distance_across_A": "The shortest distance between an atom of the substrate and one of the film.", "interface_dipole_eV": "How far joining raises the film's levels against the substrate's, from where a common vacuum level puts them."}, "search": ["the learned potential PET-MAD, with D3's dispersion, relaxed 32 placings, and has a work of separation of 2.54 J/m² for this one", "ZnSe₂ ends, before relaxing and in one cell of its face, in Se₂, Zn₂ at 0.7 Å, Se₂ at 1.4 Å", "DyH₂ ends, before relaxing and in one cell of its face, in H, Dy at 0.7 Å, H at 1.5 Å, H at 3.0 Å", "the potential has no spin, and was given Y in place of Dy"], "other_endings": [], "bonding": "shortest distance across 2.68 Å (H–Se, the film's atom first); contacts within 1.17 times their covalent radii and 0.7 Å of both atoms' shortest: Dy–Se 23.7 per nm² at 2.75–3.40 Å, Dy–Zn 0.8 per nm² at 3.45 Å", "structure": {"cell_A": [[6.28, 0.0, 0.0], [0.0, 18.84, 0.0], [0.0, 0.0, 50.4]], "symbols": "Se Se Zn Zn Se Se Se Se Zn Zn Se Se Se Se Zn Zn Se Se Se Se Zn Zn Se Se Se Se Zn Zn Se Se Se Se Zn Zn Se Se Se Se Zn Zn Se Se Se Se Zn Zn Se Se Se Se Zn Zn Se Se Se Se Zn Zn Se Se Se Se Zn Zn Se Se Se Se Zn Zn Se Se Se Se Zn Zn Se Se Se Se Zn Zn Se Se Se Se Zn Zn Se Se Se Se Zn Zn Se Se Se Se Zn Zn Se Se Se Se Zn Zn Se Se Se Se Zn Zn Se Se Se Se Zn Zn Se Se Se Se Zn Zn Se Se Se Se Zn Zn Se Se Se Se Zn Zn Se Se Se Se Zn Zn Se Se H Dy H H Dy H H Dy H H Dy H H Dy H H Dy H H Dy H H Dy H H Dy H H Dy H H Dy H H Dy H H Dy H H Dy H H Dy H H Dy H H Dy H H Dy H H Dy H H Dy H H Dy H H Dy H H Dy H H Dy H H Dy H H Dy H H Dy H H Dy H H Dy H H Dy H H Dy H H Dy H H Dy H H Dy H H Dy H H Dy H H Dy H H Dy H H Dy H H Dy H", "substrate_atoms": 144, "positions_from_the_learned_potential_A": [[3.84, 3.96, 7.19], [5.58, 0.82, 7.2], [6.07, 3.19, 8.16], [3.36, 0.04, 8.16], [2.44, 2.52, 8.48], [0.7, 5.67, 8.49], [3.85, 5.58, 10.47], [5.58, 2.44, 10.47], [0.07, 18.81, 10.99], [3.08, 3.11, 10.99], [2.45, 0.69, 11.78], [0.69, 3.83, 11.78], [3.82, 3.82, 13.53], [5.6, 0.68, 13.53], [0.0, 3.14, 14.21], [3.14, 0.0, 14.21], [2.46, 2.46, 14.9], [0.68, 5.6, 14.9], [3.82, 5.6, 16.67], [5.6, 2.46, 16.67], [0.0, 0.0, 17.35], [3.14, 3.14, 17.35], [2.46, 0.68, 18.04], [0.68, 3.82, 18.04], [3.82, 3.82, 19.81], [5.6, 0.68, 19.81], [0.0, 3.14, 20.49], [3.14, 0.0, 20.49], [2.46, 2.46, 21.18], [0.68, 5.6, 21.18], [3.82, 5.6, 22.95], [5.6, 2.46, 22.95], [0.0, 0.0, 23.63], [3.14, 3.14, 23.63], [2.46, 0.68, 24.32], [0.68, 3.82, 24.32], [3.83, 3.99, 26.03], [5.5, 0.48, 25.9], [6.02, 2.96, 26.42], [3.07, 0.3, 26.82], [2.42, 2.64, 27.37], [0.89, 5.52, 27.55], [3.84, 5.21, 30.08], [5.95, 2.4, 28.7], [6.03, 0.07, 29.27], [3.71, 2.91, 29.45], [3.7, 0.98, 31.01], [0.71, 3.04, 31.48], [3.84, 10.24, 7.19], [5.58, 7.1, 7.2], [6.07, 9.47, 8.16], [3.36, 6.32, 8.16], [2.44, 8.8, 8.48], [0.7, 11.95, 8.49], [3.85, 11.86, 10.47], [5.58, 8.72, 10.47], [0.07, 6.25, 10.99], [3.08, 9.39, 10.99], [2.45, 6.97, 11.78], [0.69, 10.11, 11.78], [3.82, 10.1, 13.53], [5.6, 6.96, 13.53], [0.0, 9.42, 14.21], [3.14, 6.28, 14.21], [2.46, 8.74, 14.9], [0.68, 11.88, 14.9], [3.82, 11.88, 16.67], [5.6, 8.74, 16.67], [0.0, 6.28, 17.35], [3.14, 9.42, 17.35], [2.46, 6.96, 18.04], [0.68, 10.1, 18.04], [3.82, 10.1, 19.81], [5.6, 6.96, 19.81], [0.0, 9.42, 20.49], [3.14, 6.28, 20.49], [2.46, 8.74, 21.18], [0.68, 11.88, 21.18], [3.82, 11.88, 22.95], [5.6, 8.74, 22.95], [0.0, 6.28, 23.63], [3.14, 9.42, 23.63], [2.46, 6.96, 24.32], [0.68, 10.1, 24.32], [3.79, 10.16, 26.37], [5.56, 7.04, 26.63], [0.02, 9.44, 26.67], [3.38, 6.28, 27.82], [2.43, 8.8, 27.77], [0.7, 11.82, 27.59], [3.76, 12.22, 29.93], [4.11, 8.45, 31.31], [6.24, 4.88, 29.78], [2.93, 9.95, 29.91], [0.85, 6.58, 31.38], [0.81, 10.32, 31.16], [3.84, 16.52, 7.19], [5.58, 13.38, 7.2], [6.07, 15.75, 8.16], [3.36, 12.6, 8.16], [2.44, 15.08, 8.48], [0.7, 18.23, 8.49], [3.85, 18.14, 10.47], [5.58, 15.0, 10.47], [0.07, 12.53, 10.99], [3.08, 15.67, 10.99], [2.45, 13.25, 11.78], [0.69, 16.39, 11.78], [3.82, 16.38, 13.53], [5.6, 13.24, 13.53], [0.0, 15.7, 14.21], [3.14, 12.56, 14.21], [2.46, 15.02, 14.9], [0.68, 18.16, 14.9], [3.82, 18.16, 16.67], [5.6, 15.02, 16.67], [0.0, 12.56, 17.35], [3.14, 15.7, 17.35], [2.46, 13.24, 18.04], [0.68, 16.38, 18.04], [3.82, 16.38, 19.81], [5.6, 13.24, 19.81], [0.0, 15.7, 20.49], [3.14, 12.56, 20.49], [2.46, 15.02, 21.18], [0.68, 18.16, 21.18], [3.82, 18.16, 22.95], [5.6, 15.02, 22.95], [0.0, 12.56, 23.63], [3.14, 15.7, 23.63], [2.46, 13.24, 24.32], [0.68, 16.38, 24.32], [3.77, 16.39, 26.48], [5.51, 13.2, 26.33], [6.26, 15.62, 26.57], [3.31, 12.49, 27.48], [2.27, 14.99, 27.69], [0.71, 18.05, 27.21], [3.67, 18.25, 29.06], [4.03, 15.88, 31.34], [6.14, 12.17, 29.89], [2.09, 16.02, 29.97], [0.78, 14.1, 31.14], [0.77, 17.86, 31.17], [0.92, 10.35, 43.21], [5.1, 10.35, 42.29], [6.12, 12.23, 41.63], [5.08, 10.35, 40.1], [6.11, 12.23, 39.34], [0.85, 10.35, 38.6], [6.09, 12.23, 37.06], [0.84, 10.37, 36.34], [5.01, 10.36, 35.54], [0.84, 10.47, 34.16], [5.04, 10.32, 33.21], [5.99, 12.23, 33.08], [0.92, 14.12, 43.21], [5.1, 14.12, 42.29], [6.12, 16.0, 41.63], [5.08, 14.12, 40.1], [6.11, 16.0, 39.34], [0.85, 14.12, 38.6], [6.08, 16.0, 37.06], [0.83, 14.1, 36.36], [4.99, 14.13, 35.54], [0.8, 14.05, 34.16], [5.01, 14.13, 33.22], [6.01, 16.0, 33.49], [4.06, 12.24, 43.21], [1.96, 12.23, 42.29], [2.98, 14.12, 41.63], [1.94, 12.24, 40.1], [2.97, 14.12, 39.34], [3.99, 12.24, 38.6], [2.94, 14.11, 37.06], [3.97, 12.24, 36.35], [1.88, 12.25, 35.52], [3.98, 12.22, 34.09], [1.84, 12.24, 33.1], [2.89, 14.07, 33.34], [0.92, 17.89, 43.21], [5.1, 17.88, 42.29], [6.12, 0.93, 41.63], [5.08, 17.89, 40.1], [6.11, 0.93, 39.34], [0.85, 17.89, 38.6], [6.09, 0.93, 37.06], [0.82, 17.88, 36.35], [4.98, 17.88, 35.53], [0.78, 17.91, 34.16], [4.96, 17.86, 33.15], [5.98, 0.9, 33.26], [4.06, 16.01, 43.21], [1.96, 16.0, 42.29], [2.98, 17.89, 41.63], [1.94, 16.0, 40.1], [2.97, 17.89, 39.34], [3.99, 16.0, 38.6], [2.93, 17.88, 37.06], [3.96, 16.0, 36.36], [1.84, 16.0, 35.54], [3.9, 15.99, 34.21], [1.87, 15.97, 33.19], [2.85, 17.9, 33.33], [0.92, 2.82, 43.21], [5.1, 2.81, 42.29], [6.12, 4.7, 41.63], [5.08, 2.82, 40.1], [6.11, 4.7, 39.34], [0.85, 2.82, 38.6], [6.11, 4.71, 37.07], [0.86, 2.8, 36.38], [5.02, 2.81, 35.61], [0.89, 2.71, 34.26], [5.06, 2.8, 33.35], [6.06, 4.71, 33.99], [4.06, 0.93, 43.21], [1.96, 0.93, 42.29], [2.98, 2.81, 41.63], [1.94, 0.93, 40.1], [2.97, 2.81, 39.34], [3.99, 0.93, 38.6], [2.98, 2.82, 37.07], [3.96, 0.92, 36.36], [1.86, 0.9, 35.57], [3.93, 0.96, 34.14], [1.81, 0.95, 33.12], [2.97, 2.83, 33.02], [0.92, 6.59, 43.21], [5.1, 6.58, 42.29], [6.12, 8.47, 41.63], [5.08, 6.58, 40.1], [6.11, 8.47, 39.34], [0.85, 6.58, 38.6], [6.1, 8.48, 37.06], [0.85, 6.6, 36.37], [5.01, 6.61, 35.55], [0.92, 6.64, 34.24], [5.07, 6.65, 33.23], [6.07, 8.5, 33.72], [4.06, 4.7, 43.21], [1.96, 4.7, 42.29], [2.98, 6.58, 41.63], [1.94, 4.7, 40.1], [2.97, 6.58, 39.34], [3.99, 4.7, 38.6], [2.97, 6.59, 37.06], [4.0, 4.71, 36.36], [1.9, 4.72, 35.61], [3.94, 4.68, 34.12], [1.88, 4.75, 33.28], [2.97, 6.59, 33.33], [4.06, 8.47, 43.21], [1.96, 8.46, 42.29], [2.98, 10.35, 41.63], [1.94, 8.47, 40.1], [2.97, 10.35, 39.34], [3.99, 8.47, 38.6], [2.95, 10.36, 37.06], [3.98, 8.48, 36.37], [1.87, 8.5, 35.56], [3.94, 8.5, 34.21], [1.93, 8.46, 33.15], [2.93, 10.41, 33.22]], "relaxed_positions_A": [[3.84, 3.96, 7.19], [5.58, 0.82, 7.2], [6.07, 3.19, 8.16], [3.36, 0.04, 8.16], [2.44, 2.52, 8.48], [0.7, 5.67, 8.49], [3.85, 5.58, 10.47], [5.58, 2.44, 10.47], [0.07, 18.81, 10.99], [3.08, 3.11, 10.99], [2.45, 0.69, 11.78], [0.69, 3.83, 11.78], [3.82, 3.82, 13.53], [5.6, 0.68, 13.53], [0.0, 3.14, 14.21], [3.14, 0.0, 14.21], [2.46, 2.46, 14.9], [0.68, 5.6, 14.9], [3.82, 5.6, 16.67], [5.6, 2.46, 16.67], [0.0, 0.0, 17.35], [3.14, 3.14, 17.35], [2.46, 0.68, 18.04], [0.68, 3.82, 18.04], [3.82, 3.82, 19.81], [5.6, 0.68, 19.81], [0.0, 3.14, 20.49], [3.14, 0.0, 20.49], [2.46, 2.46, 21.18], [0.68, 5.6, 21.18], [3.82, 5.6, 22.95], [5.6, 2.46, 22.95], [0.0, 0.0, 23.63], [3.14, 3.14, 23.63], [2.46, 0.68, 24.32], [0.68, 3.82, 24.32], [3.87, 4.02, 25.99], [5.52, 0.5, 25.88], [5.95, 2.9, 26.46], [3.12, -0.35, 26.45], [2.42, 3.11, 27.67], [1.19, 5.32, 27.63], [4.22, 4.85, 31.16], [5.98, 2.54, 28.8], [5.72, 0.16, 29.47], [3.71, 2.85, 29.81], [4.17, 1.17, 31.56], [1.28, 2.96, 31.51], [3.84, 10.24, 7.19], [5.58, 7.1, 7.2], [6.07, 9.47, 8.16], [3.36, 6.32, 8.16], [2.44, 8.8, 8.48], [0.7, 11.95, 8.49], [3.85, 11.86, 10.47], [5.58, 8.72, 10.47], [0.07, 6.25, 10.99], [3.08, 9.39, 10.99], [2.45, 6.97, 11.78], [0.69, 10.11, 11.78], [3.82, 10.1, 13.53], [5.6, 6.96, 13.53], [0.0, 9.42, 14.21], [3.14, 6.28, 14.21], [2.46, 8.74, 14.9], [0.68, 11.88, 14.9], [3.82, 11.88, 16.67], [5.6, 8.74, 16.67], [0.0, 6.28, 17.35], [3.14, 9.42, 17.35], [2.46, 6.96, 18.04], [0.68, 10.1, 18.04], [3.82, 10.1, 19.81], [5.6, 6.96, 19.81], [0.0, 9.42, 20.49], [3.14, 6.28, 20.49], [2.46, 8.74, 21.18], [0.68, 11.88, 21.18], [3.82, 11.88, 22.95], [5.6, 8.74, 22.95], [0.0, 6.28, 23.63], [3.14, 9.42, 23.63], [2.46, 6.96, 24.32], [0.68, 10.1, 24.32], [3.7, 10.41, 26.37], [5.61, 7.16, 26.56], [-0.19, 9.52, 26.64], [3.24, 6.66, 26.9], [2.39, 8.97, 27.74], [0.66, 11.85, 27.64], [3.81, 12.31, 30.12], [4.22, 8.51, 31.26], [6.54, 4.79, 30.07], [3.01, 10.02, 29.94], [1.06, 6.76, 31.26], [0.86, 10.38, 31.1], [3.84, 16.52, 7.19], [5.58, 13.38, 7.2], [6.07, 15.75, 8.16], [3.36, 12.6, 8.16], [2.44, 15.08, 8.48], [0.7, 18.23, 8.49], [3.85, 18.14, 10.47], [5.58, 15.0, 10.47], [0.07, 12.53, 10.99], [3.08, 15.67, 10.99], [2.45, 13.25, 11.78], [0.69, 16.39, 11.78], [3.82, 16.38, 13.53], [5.6, 13.24, 13.53], [0.0, 15.7, 14.21], [3.14, 12.56, 14.21], [2.46, 15.02, 14.9], [0.68, 18.16, 14.9], [3.82, 18.16, 16.67], [5.6, 15.02, 16.67], [0.0, 12.56, 17.35], [3.14, 15.7, 17.35], [2.46, 13.24, 18.04], [0.68, 16.38, 18.04], [3.82, 16.38, 19.81], [5.6, 13.24, 19.81], [0.0, 15.7, 20.49], [3.14, 12.56, 20.49], [2.46, 15.02, 21.18], [0.68, 18.16, 21.18], [3.82, 18.16, 22.95], [5.6, 15.02, 22.95], [0.0, 12.56, 23.63], [3.14, 15.7, 23.63], [2.46, 13.24, 24.32], [0.68, 16.38, 24.32], [3.77, 16.14, 26.12], [5.52, 13.33, 26.42], [6.37, 15.68, 26.63], [3.28, 12.67, 27.64], [2.38, 15.12, 27.78], [0.55, 18.04, 27.33], [3.39, 18.84, 28.74], [4.19, 16.09, 31.25], [6.21, 12.31, 29.96], [2.54, 16.85, 29.76], [0.88, 14.25, 31.04], [0.9, 18.07, 31.22], [1.04, 10.46, 43.1], [5.21, 10.45, 42.19], [6.24, 12.34, 41.53], [5.2, 10.45, 39.99], [6.23, 12.34, 39.23], [0.97, 10.45, 38.49], [6.19, 12.33, 36.96], [0.95, 10.47, 36.28], [5.12, 10.47, 35.45], [0.96, 10.57, 34.08], [5.14, 10.4, 33.12], [6.09, 12.33, 33.07], [1.04, 14.22, 43.1], [5.21, 14.22, 42.19], [6.24, 16.1, 41.53], [5.2, 14.22, 39.99], [6.23, 16.1, 39.23], [0.97, 14.22, 38.49], [6.18, 16.08, 36.98], [0.94, 14.21, 36.27], [5.1, 14.21, 35.44], [0.92, 14.12, 34.06], [5.12, 14.25, 33.08], [6.14, 16.05, 33.52], [4.18, 12.34, 43.1], [2.07, 12.34, 42.19], [3.1, 14.22, 41.53], [2.06, 12.34, 39.99], [3.09, 14.22, 39.23], [4.11, 12.34, 38.49], [3.05, 14.21, 36.96], [4.07, 12.34, 36.27], [1.97, 12.35, 35.42], [4.08, 12.34, 34.0], [1.92, 12.35, 32.94], [3.01, 14.17, 33.21], [1.04, 17.99, 43.1], [5.21, 17.99, 42.19], [6.24, 1.03, 41.53], [5.2, 17.99, 39.99], [6.23, 1.03, 39.23], [0.97, 17.99, 38.49], [6.21, 1.05, 36.98], [0.94, 17.96, 36.32], [5.1, 17.96, 35.52], [0.94, 17.94, 34.14], [5.1, 17.96, 33.22], [6.14, 1.04, 33.77], [4.18, 16.11, 43.1], [2.07, 16.1, 42.19], [3.1, 17.99, 41.53], [2.06, 16.11, 39.99], [3.09, 17.99, 39.23], [4.11, 16.11, 38.49], [3.07, 18.0, 36.97], [4.06, 16.08, 36.3], [1.95, 16.07, 35.44], [4.01, 16.04, 34.13], [1.99, 16.05, 33.06], [2.99, 17.9, 33.41], [1.04, 2.92, 43.1], [5.21, 2.92, 42.19], [6.24, 4.8, 41.53], [5.2, 2.92, 39.99], [6.23, 4.8, 39.23], [0.97, 2.92, 38.49], [6.22, 4.8, 36.96], [1.08, 2.93, 36.29], [5.26, 2.94, 35.55], [0.98, 3.0, 34.2], [5.31, 3.01, 33.25], [6.24, 4.9, 33.51], [4.18, 1.04, 43.1], [2.07, 1.03, 42.19], [3.1, 2.92, 41.53], [2.06, 1.03, 39.99], [3.09, 2.92, 39.23], [4.11, 1.03, 38.49], [3.13, 2.92, 37.13], [4.07, 1.11, 36.28], [1.94, 0.95, 35.56], [3.98, 0.86, 34.22], [1.99, 0.93, 33.29], [3.08, 2.86, 35.02], [1.04, 6.69, 43.1], [5.21, 6.68, 42.19], [6.24, 8.57, 41.53], [5.2, 6.69, 39.99], [6.23, 8.57, 39.23], [0.97, 6.69, 38.49], [6.2, 8.59, 36.98], [0.95, 6.71, 36.32], [5.12, 6.69, 35.47], [0.97, 6.73, 34.15], [5.21, 6.73, 33.14], [6.19, 8.63, 33.63], [4.18, 4.8, 43.1], [2.07, 4.8, 42.19], [3.1, 6.68, 41.53], [2.06, 4.8, 39.99], [3.09, 6.68, 39.23], [4.11, 4.8, 38.49], [3.08, 6.68, 36.97], [4.08, 4.73, 36.27], [1.98, 4.9, 35.51], [4.14, 4.8, 34.1], [2.05, 4.99, 33.2], [3.11, 6.8, 33.56], [4.18, 8.57, 43.1], [2.07, 8.57, 42.19], [3.1, 10.45, 41.53], [2.06, 8.57, 39.99], [3.09, 10.45, 39.23], [4.11, 8.57, 38.49], [3.07, 10.46, 36.96], [4.08, 8.58, 36.3], [1.98, 8.6, 35.46], [4.04, 8.72, 34.14], [2.05, 8.62, 33.11], [3.03, 10.55, 33.12]], "largest_force_eV_per_A": 0.172}, "notes_on_the_results": {"warnings": ["The joined cell has rearranged, moving an atom of Se in ZnSe₂ by 2.7 Å and an atom of H in DyH₂ by 2.5 Å, and another search could end elsewhere.", "The crystals have begun to react or mix, and the values include that. These atoms have lost at least half of their shortest bonds to their own crystal, and are bonded to the other: 4 Se of ZnSe₂ (from Zn to Dy) and 1 Se of ZnSe₂ (from Se to Dy).", "Relaxation hadn't settled in the joined cell (0.17 eV/Å)."]}, "run_times": ["structure search with the learned potential PET-MAD and D3 (264 atoms): 1,040 s on 16 vCPUs (AMD EPYC).", "r²SCAN+rVV10 potentials and edges of a bulk crystal in our DFT code (12 atoms): 4 s on 16 vCPUs (AMD EPYC).", "HSE06 band edges of a bulk crystal in our DFT code (12 atoms): 35 s on 16 vCPUs (Intel Xeon).", "r²SCAN+rVV10 relaxation of a slab in our DFT code, 5 runs (120 to 264 atoms): 69 to 3,955 s each on 16 vCPUs (AMD EPYC, Intel Xeon).", "r²SCAN+rVV10 single point of a slab in our DFT code (264 atoms): 505 s on 60 vCPUs (AMD EPYC).", "r²SCAN+rVV10 single point of a slab in our DFT code, 2 runs (120 to 144 atoms): 39 to 185 s each on 16 vCPUs (AMD EPYC, Intel Xeon)."]}